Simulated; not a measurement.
{"material": "amorphous Si₇₉Y₁₅Al₆ oxynitride with 30% N", "family": "silicate, aluminate and oxynitride glasses", "design": {"Al": 6, "Mg": 0, "Sr": 0, "La": 0, "Y": 15, "Sc": 0, "Ta": 0, "Ti": 0, "nitrogen": 30}, "nominal_atomic_percent": {"Si": 29.84, "Y": 5.67, "Al": 2.27, "O": 43.56, "N": 18.67}, "method": "One small cell of this glass, which a learned potential quenched from the melt. r²SCAN in the DFT code relaxed the atoms without spin, in a cell whose volume the potential had set, and HSE06 was run on the result. A gap lies between a cell's highest filled and lowest empty levels at Γ, so tail and defect states count. The formation energy is from the elements' crystals and O₂ and N₂ molecules, with no correction. The quench is many orders of magnitude faster than any real melt's, and the glass has no hydrogen or pores, so a deposited film may be denser or lighter. This composition may crystallise, unmix or lose nitrogen when it is really melted.", "check_against_measurements": "None of these values has been checked against measurements.", "atoms_in_the_cell": {"Al": 2, "N": 16, "O": 35, "Si": 25, "Y": 4}, "shows_crystalline_order": false, "formation_energy_ev_per_atom": -2.357, "r2scan_gap_ev": 3.951, "hse06_gap_ev": 4.913, "relaxation": {"converged": true, "steps": 7, "energy_change_ev": -0.12, "largest_force_left_ev_per_angstrom": 0.025}, "structure_from_the_learned_potential": {"cubic_cell_side_angstrom": 10.208, "positions_angstrom": {"Al": [[4.706, 3.433, 9.011], [6.488, 7.773, 7.106]], "N": [[1.633, 3.079, 0.75], [6.728, 6.411, 5.748], [5.339, 8.543, 5.878], [8.217, 0.728, 8.491], [8.027, 8.018, 8.301], [8.725, 1.762, 3.614], [7.891, 4.221, 4.734], [6.292, 2.333, 2.792], [9.432, 2.0, 6.242], [2.03, 5.047, 5.694], [2.014, 2.046, 6.641], [9.747, 6.355, 5.135], [1.61, 7.168, 7.556], [4.02, 1.614, 8.721], [0.267, 9.763, 7.161], [2.52, 5.018, 2.766]], "O": [[3.542, 4.756, 9.669], [4.244, 9.102, 9.419], [3.85, 9.8, 4.013], [7.707, 5.569, 9.744], [2.507, 0.343, 0.449], [8.489, 5.161, 7.237], [7.082, 7.707, 0.806], [1.1, 2.825, 3.387], [0.878, 7.116, 2.773], [1.369, 5.702, 0.367], [8.659, 7.784, 3.021], [8.454, 2.08, 0.887], [4.115, 3.832, 4.548], [1.617, 8.044, 5.266], [9.261, 5.258, 2.516], [3.591, 2.462, 2.337], [0.827, 0.526, 4.619], [7.954, 9.808, 6.392], [4.995, 0.773, 0.945], [6.08, 7.691, 3.242], [6.427, 0.233, 4.383], [5.764, 7.009, 8.65], [0.707, 0.687, 2.054], [6.289, 3.923, 8.161], [2.907, 7.534, 1.38], [7.467, 9.89, 2.169], [7.063, 2.151, 6.02], [2.82, 9.785, 7.101], [4.63, 1.081, 6.098], [4.169, 6.451, 4.479], [0.243, 1.247, 9.637], [8.806, 3.311, 8.942], [5.463, 3.319, 0.471], [1.431, 4.163, 8.287], [3.901, 3.8, 7.288]], "Si": [[7.79, 4.47, 8.521], [1.952, 4.342, 9.815], [8.025, 1.171, 6.874], [5.027, 10.027, 5.095], [0.196, 1.475, 3.41], [3.202, 5.119, 4.381], [1.132, 6.514, 5.993], [1.611, 8.717, 6.873], [7.194, 7.139, 9.51], [8.91, 1.816, 9.598], [2.265, 3.371, 2.354], [5.073, 2.249, 1.655], [5.582, 7.272, 4.755], [1.298, 1.377, 0.612], [7.166, 0.951, 3.148], [8.429, 2.7, 5.046], [1.952, 6.302, 1.792], [8.835, 9.403, 7.784], [0.636, 1.061, 6.246], [7.29, 8.286, 2.314], [4.01, 0.387, 9.918], [9.635, 6.538, 3.386], [2.295, 3.775, 6.919], [8.262, 5.594, 5.668], [3.409, 1.123, 7.191]], "Y": [[7.785, 3.782, 1.959], [5.691, 3.885, 5.88], [2.151, 9.073, 3.168], [3.465, 7.192, 9.302]]}}, "structure_relaxed_by_dft": {"cubic_cell_side_angstrom": 10.208, "positions_angstrom": {"Al": [[4.707, 3.418, 9.019], [6.478, 7.744, 7.103]], "N": [[1.639, 3.069, 0.758], [6.691, 6.379, 5.738], [5.336, 8.543, 5.886], [8.212, 0.72, 8.502], [8.028, 8.014, 8.279], [8.723, 1.727, 3.645], [7.891, 4.229, 4.731], [6.304, 2.314, 2.757], [9.453, 2.037, 6.267], [2.044, 5.075, 5.703], [2.039, 2.057, 6.634], [9.738, 6.359, 5.15], [1.605, 7.197, 7.581], [4.006, 1.597, 8.735], [0.281, 9.78, 7.163], [2.524, 5.012, 2.764]], "O": [[3.54, 4.736, 9.677], [4.202, 9.077, 9.413], [3.839, 9.807, 4.016], [7.708, 5.561, 9.746], [2.485, 0.321, 0.448], [8.481, 5.172, 7.237], [7.113, 7.698, 0.813], [1.086, 2.832, 3.395], [0.879, 7.103, 2.787], [1.378, 5.702, 0.356], [8.663, 7.808, 3.049], [8.491, 2.077, 0.898], [4.143, 3.88, 4.538], [1.623, 8.047, 5.276], [9.222, 5.29, 2.499], [3.585, 2.448, 2.347], [0.827, 0.542, 4.626], [8.002, 9.816, 6.371], [4.972, 0.755, 0.943], [6.088, 7.708, 3.245], [6.404, 0.217, 4.361], [5.771, 6.998, 8.66], [0.69, 0.691, 2.054], [6.293, 3.919, 8.17], [2.899, 7.515, 1.395], [7.458, 9.893, 2.153], [7.086, 2.131, 5.997], [2.849, 9.773, 7.073], [4.638, 1.089, 6.097], [4.129, 6.508, 4.447], [0.252, 1.25, 9.614], [8.794, 3.304, 8.936], [5.466, 3.306, 0.488], [1.442, 4.131, 8.292], [3.911, 3.833, 7.291]], "Si": [[7.79, 4.473, 8.512], [1.956, 4.33, 9.822], [8.053, 1.171, 6.874], [5.023, 10.027, 5.103], [0.19, 1.474, 3.412], [3.213, 5.145, 4.376], [1.121, 6.532, 6.017], [1.618, 8.736, 6.877], [7.206, 7.137, 9.51], [8.922, 1.819, 9.604], [2.262, 3.365, 2.365], [5.064, 2.224, 1.652], [5.566, 7.283, 4.748], [1.289, 1.377, 0.61], [7.177, 0.95, 3.147], [8.437, 2.713, 5.049], [1.933, 6.285, 1.795], [8.841, 9.398, 7.764], [0.648, 1.086, 6.256], [7.3, 8.294, 2.323], [3.991, 0.359, 9.923], [9.625, 6.542, 3.389], [2.313, 3.788, 6.913], [8.247, 5.593, 5.669], [3.417, 1.122, 7.194]], "Y": [[7.748, 3.805, 1.883], [5.709, 3.868, 5.886], [2.166, 9.08, 3.161], [3.427, 7.16, 9.307]]}}, "run_times": ["a learned potential's quench at 7 K/ps in LAMMPS, 4 melts to a run, 4 runs (397 to 400 atoms): 3,218 to 3,415 s each on 4 vCPUs (Intel Xeon).", "a learned potential's quench of 6 small cells in LAMMPS (82 atoms): 282 s on 4 vCPUs (AMD EPYC).", "r²SCAN relaxation, 6 runs (79 to 82 atoms): 24 to 65 s each on 16 vCPUs (Intel Xeon).", "r²SCAN single point, 6 runs (79 to 82 atoms): 9 to 14 s each on 16 vCPUs (Intel Xeon).", "HSE06 single point, 6 runs (79 to 82 atoms): 27 to 31 s each on 16 vCPUs (Intel Xeon)."]}